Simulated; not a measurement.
{"property": "segregation of a dopant, solute or vacancy to a planar fault", "host": "NiAl", "host_structure": "B2", "fault": "antiphase boundary on (1 1 0), with a shift of 1/2[1 -1 1]", "guest": "V on a site of Ni", "series": ["Guests on sites of Ni at the antiphase boundary on (1 1 0), with a shift of 1/2[1 -1 1] in B2 NiAl"], "definition": "A segregation energy is that of the cell with the guest at a site, less that with it at the reference, 11.2 Å from the fault's middle. A negative one means that the fault binds the guest. As the clean fault relaxed, its two sides moved 0.8 Å sideways from the ideal structure's.", "method": "r²SCAN, with plane waves and PAW, in a fixed periodic cell of 144 sites, in which the faults lie 24 Å apart and the guest 8.1 Å from its images. The learned potential PET-MAD, which knows no charge, relaxed 15 starts, with the guest or its neighbours pushed off each site. r²SCAN relaxed every atom, from each ideal site, keeping each start's symmetry. The plane waves faded out smoothly about a cutoff of 480 eV, with Gaussian smearing of 0.2 eV, and energies are taken to zero width. It was relaxed on 3×3×1 k-points, and its energy is on 9×8×2. The DFT code's search for lower electronic states ran on each final structure, on the coarser mesh, and included magnetic ones. PBEsol and RPBE repeated the main sites as single points on r²SCAN's structures, at 360 and 360 eV. The structures were scaled by 0.999 for PBEsol and 1.018 for RPBE, which brings the pure host to that functional's own volume. There is no spin–orbit coupling, and no vibration or temperature. Neighbours are listed out to 3.03 Å, or to 1.22 times the nearest one's distance if that is more.", "known_errors": "These segregation energies haven't been checked against measurements. Wider or longer cells, or denser k-meshes, moved the energies of ten substitutional solutes in nonmagnetic elemental metals by 0.005 eV (5%) on average, and at most by 0.02. Larger cells weren't tried in compounds. A search with three times the starts and no symmetry changed one of 13 cases drawn at random, none of them an interstitial, by over 0.01 eV. That was Ni in TiN, by 0.06, which can leave its site in several directions. A metal's expansion is an estimate, corrected by the finer mesh's stress and a guessed stiffness, and can differ by 0.05 Å from its relaxed structure's.", "doubts": ["Some of these results are doubtful; see the notes after them."], "segregation_energy_on_the_site_nearest_the_fault's_middle_eV": {"r2SCAN": -0.093, "PBEsol": -0.225, "RPBE": -0.132}, "agreement": "The methods agree on the sign. They span 0.132, or 88% of their mean size.", "sites": [{"height_ang": -1.04, "segregation_energy_eV": {"r2SCAN": -0.093, "PBEsol": -0.225, "RPBE": -0.132}, "r2SCAN": {"without_the_guest": {"neighbours_ang": "2 Al at 2.468, 2 Al at 2.477, 2 Al at 2.484, 1 Al at 2.497, 2 Ni at 2.673, 4 Ni at 2.864", "bader_charge_e": -1.8}, "neighbours_ang": "2 Al at 2.537, 2 Ni at 2.553, 1 Al at 2.593, 4 Al at 2.613, 2 Ni at 2.848, 1 Ni at 2.860, 1 Ni at 2.973", "move_off_the_site_ang": 0.16, "bader_charge_e": 0.13, "moment_muB": 1.85, "segregation_on_the_coarser_mesh_eV": -0.078}}, {"height_ang": -3.07, "segregation_energy_eV": {"r2SCAN": 0.074, "PBEsol": 0.076, "RPBE": 0.065}, "r2SCAN": {"without_the_guest": {"neighbours_ang": "2 Al at 2.449, 6 Al at 2.480, 1 Ni at 2.835, 4 Ni at 2.864, 1 Ni at 2.874", "bader_charge_e": -2.0}, "neighbours_ang": "6 Al at 2.552, 2 Al at 2.559, 1 Ni at 2.790, 1 Ni at 2.814, 1 Ni at 2.843, 2 Ni at 2.860, 1 Ni at 2.869", "move_off_the_site_ang": 0.04, "bader_charge_e": 0.0, "moment_muB": 2.02, "segregation_on_the_coarser_mesh_eV": 0.081}}, {"height_ang": -5.08, "segregation_energy_eV": {"r2SCAN": -0.05}, "r2SCAN": {"without_the_guest": {"neighbours_ang": "2 Al at 2.476, 6 Al at 2.484, 1 Ni at 2.835, 2 Ni at 2.864, 3 Ni at 2.874", "bader_charge_e": -1.92}, "neighbours_ang": "4 Al at 2.562, 2 Al at 2.569, 2 Al at 2.574, 1 Ni at 2.812, 1 Ni at 2.832, 2 Ni at 2.841, 2 Ni at 2.858", "move_off_the_site_ang": 0.01, "bader_charge_e": 0.02, "moment_muB": 2.01, "segregation_on_the_coarser_mesh_eV": -0.044}}, {"height_ang": -9.14, "segregation_energy_eV": {"r2SCAN": 0.015}, "r2SCAN": {"without_the_guest": {"neighbours_ang": "8 Al at 2.481, 1 Ni at 2.856, 5 Ni at 2.864", "bader_charge_e": -1.93}, "neighbours_ang": "4 Al at 2.560, 4 Al at 2.570, 3 Ni at 2.828, 1 Ni at 2.832, 2 Ni at 2.859", "move_off_the_site_ang": 0.0, "bader_charge_e": 0.02, "moment_muB": 2.01, "segregation_on_the_coarser_mesh_eV": 0.019}}, {"height_ang": -11.16, "role": "the reference", "stands_at_eV": 0.0, "r2SCAN": {"without_the_guest": {"neighbours_ang": "8 Al at 2.480, 6 Ni at 2.864", "bader_charge_e": -1.94}, "neighbours_ang": "4 Al at 2.561, 4 Al at 2.569, 3 Ni at 2.831, 1 Ni at 2.834, 2 Ni at 2.859", "move_off_the_site_ang": 0.0, "bader_charge_e": 0.01, "moment_muB": 2.01}}], "relaxation_volume_at_the_reference_from_the_cell's_pressure_r2SCAN_ang3": 6.5, "clean_fault_r2SCAN": {"energy_mJ_per_m2": 550, "expansion_along_the_normal_ang": 0.09, "volume_for_each_site_ang3": 11.79}, "perfect_crystal_r2SCAN": {"space_group": "Pm-3m (221)", "unstrained_cell_to_which_the_indices_refer": {"a_ang": 2.864, "b_ang": 2.864, "c_ang": 2.864, "alpha": 90.0, "beta": 90.0, "gamma": 90.0}, "bulk_modulus_at_fixed_shape_and_sites_GPa": 176}, "structures_r2SCAN": {"about": "The atoms are those nearest the guest, in Å from it, with z along the fault's normal.", "cell_ang": [[0.0, 8.1, 0.0], [-8.592, 0.0, 0.0], [-1.432, -2.842, 24.389]], "at_a_height_of_-1.04_ang": ["V 0.000 0.000 0.000", "Al -1.521 -2.025 -0.162", "Al 1.521 -2.025 -0.163", "Ni 1.429 -0.645 2.015", "Ni -1.427 -0.647 2.016", "Al 0.002 1.469 2.136", "Al 1.461 0.087 -2.164", "Al 1.443 2.175 -0.130", "Al -1.461 0.088 -2.164", "Al -1.443 2.175 -0.131", "Ni -2.844 0.092 -0.103", "Ni 2.844 0.092 -0.101", "Ni -0.001 -1.932 -2.109", "Ni 0.001 2.091 -2.113", "Al 0.002 -2.640 2.042", "Al -2.839 1.376 2.063", "Al 2.843 1.377 2.064", "Ni 0.001 -3.942 -0.110", "Al 0.001 -0.625 4.032", "Ni -2.884 -1.943 -2.164", "Ni 2.886 -1.943 -2.165", "Ni 2.871 2.120 -2.134", "Ni -2.873 2.121 -2.134", "Ni 0.000 0.115 -4.170", "Ni -1.453 3.461 2.028", "Ni 1.455 3.462 2.027", "Al -2.888 -2.667 2.074", "Al 2.891 -2.667 2.073", "Ni -1.442 1.406 4.078", "Ni 1.445 1.406 4.079"], "at_the_reference": ["V 0.000 0.000 0.000", "Al 1.486 -2.085 0.003", "Al -1.485 -2.085 0.004", "Al 1.485 2.087 0.003", "Al -1.485 2.087 0.003", "Al -1.479 0.005 -2.099", "Al 1.477 0.000 2.101", "Al 1.480 0.005 -2.099", "Al -1.478 0.000 2.101", "Ni 0.000 -1.996 -2.004", "Ni 0.000 1.998 2.007", "Ni 0.001 2.004 -2.001", "Ni 0.000 -2.001 2.006", "Ni 2.859 0.002 0.004", "Ni -2.859 0.002 0.003", "Ni 0.000 -4.048 0.004", "Ni -2.879 -2.028 -2.045", "Ni 2.881 -2.028 -2.046", "Ni 2.880 2.031 2.049", "Ni -2.881 2.031 2.050", "Ni 2.881 2.036 -2.047", "Ni -2.880 -2.034 2.051", "Ni 2.881 -2.035 2.051", "Ni -2.881 2.038 -2.047", "Ni -0.001 0.008 4.090", "Ni 0.001 0.008 -4.091"]}, "notes_on_the_results": {"doubts": ["In PBEsol the largest moments at the main sites are 1.5, 0.81 and 1.55 μB, unlike r²SCAN's, so its energies are of another magnetic state."]}, "run_times": ["r²SCAN relaxation of the perfect crystal, in the DFT code (2 atoms): 16 s on 8 vCPUs (AMD EPYC).", "a search of a boundary's structures on the learned potential PET-MAD (24 atoms): 40 s on 16 vCPUs (AMD EPYC).", "r²SCAN relaxation of a fault, with single points of it and of the perfect crystal, in the DFT code (24 atoms): 543 s on 16 vCPUs (AMD EPYC).", "a search of a guest's sites and forms on the learned potential PET-MAD (144 atoms): 49 s on 16 vCPUs (AMD EPYC).", "r²SCAN runs of the wide cell without a guest, in the DFT code, 2 runs (144 atoms): 377 to 497 s each on 16 vCPUs (AMD EPYC).", "r²SCAN relaxation and single point of a guest at one site, in the DFT code, 5 runs (144 atoms): 60 to 76 s each on one H200.", "PBEsol search for the perfect crystal's volume, in the DFT code (2 atoms): 5 s on 8 vCPUs (AMD EPYC).", "PBEsol single points on r²SCAN's structures, in the DFT code, 3 runs (144 atoms): 573 to 1,414 s each on 32 vCPUs (AMD EPYC, Intel Xeon).", "RPBE search for the perfect crystal's volume, in the DFT code (2 atoms): 7 s on 8 vCPUs (AMD EPYC).", "RPBE single points on r²SCAN's structures, in the DFT code, 3 runs (144 atoms): 401 to 655 s each on 32 vCPUs (AMD EPYC, Intel Xeon)."]}